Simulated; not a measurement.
{"formula": "La4As3O4", "space_group": "Amm2", "property": "plasma frequency and Fermi velocity", "method": {"name": "r²SCAN", "program": "The DFT code and BoltzTraP2 26.3.1", "known_error": "In our tests on 28 metals, its plasma frequencies missed the measured ones by 13% in the median and were mostly too high, most of all in the magnets Fe and FeSn, at 1.7 and 2.6 times the measured."}, "notes": ["BoltzTraP2 interpolated the bands from 392 irreducible k-points. The sums over the Fermi surface are at 300 K, without spin–orbit coupling. The plasma frequency is Drude's, unscreened. All electrons are taken to have one mean free path λ, which isn't calculated. Correlations that make electrons heavier are left out."], "caution": "Some of these results are doubtful; see the notes after them.", "structure": {"cell": {"a": 8.21, "b": 4.137, "c": 13.882}, "sites": [["La", "2a", 0, 0, 0], ["La", "2b", 0.5, 0, 0.0103], ["La", "4c", 0.2418, 0, 0.678], ["As", "2a", 0, 0, 0.2995], ["As", "4c", 0.2633, 0, 0.3721], ["O", "2a", 0, 0, 0.5864], ["O", "2b", 0.5, 0, 0.6015], ["O", "4c", 0.2503, 0, 0.094]], "relaxed_in": "r²SCAN", "starting_structure": "a guess, made by putting other elements into another crystal's structure, and relaxing or resizing it with learned potentials"}, "values": {"plasma_frequency_eV": 1.61, "rms_fermi_velocity_1e5_m_per_s": 5.56, "resistivity_times_mean_free_path_1e-16_ohm_m2": 106, "lowest_plasma_frequency_eV": 0.22, "highest_plasma_frequency_eV": 2.73, "resistivity_times_mean_free_path_along_best_axis_1e-16_ohm_m2": 37.3, "resistivity_times_mean_free_path_along_worst_axis_1e-16_ohm_m2": null}, "ground_state": {"method": "r²SCAN", "program": "dft", "energy_above_hull_meV_per_atom": 0, "magnetic_order": "none"}, "notes_on_the_results": {"notes": ["The plasma frequency is 2.73 eV along b, 0.56 along a and 0.22 along c, with a root mean square of 1.61. On their own k-mesh, these sums have 0.069 states per eV and atom at the Fermi level.", "The resistivity times λ is 37.3 × 10⁻¹⁶ Ω m² along b, 867 along a and 4200 along c, with a harmonic mean of 106. A product of over 999 isn't given as a value, since it is only rough, and the k-mesh's noise can make it far too low.", "Its free electrons move almost only along one direction. Such a metal often opens a gap by a Peierls distortion, which needs a larger cell or less symmetry than the relaxation allows."]}, "run_times": {"this_property": ["r²SCAN single point with band energies, 5 runs (11 atoms, 240 k-points): from 25 s (bands at 81 k-points) to 45 s (bands at 320 k-points) on 16 vCPUs (AMD EPYC), summing to 2.9 min.", "BoltzTraP2, band interpolation and Boltzmann transport, 3 runs (11 atoms, 3 bands): from 4 s (81 irreducible k-points) to 5 s (392 irreducible k-points) on 4 vCPUs (AMD EPYC), summing to 13 s.", "Together these used 48 vCPU-minutes."]}}